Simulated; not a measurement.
{"series": "On fluorinated α-Al₂O₃(0001), with 15.3 F per nm², one Al atom takes 1 of a neutral base", "what_changes": "the ligand", "about": "These values are gathered from the members' own records, and the series may have further members that aren't given here. A pair of members is compared in the methods that have both. The methods disagree on it if two put it in opposite orders, each by more than any stated margin, and it's otherwise too close to tell if one is within that margin. Signs are counted likewise. A percentage is null where the mean size is within the margin. Agreement between methods doesn't show that they're right.", "quantities": [{"quantity": "the energy to take up the last ligand, in eV", "methods_and_checks": ["A model of a step in thermal atomic layer etching. Materials and reagents are varied systematically, so this pair needn't be a known or workable etch. Each value is the energy of its equation's right side less the left, so a large positive one is a very unfavourable step. What isn't in square brackets is a gas. Each gas is the one written molecule, though some would condense or form dimers, as those of Al and Ga do strongly. Plane-wave PAW DFT, with no zero-point terms. Learned potentials proposed the structures, r²SCAN+rVV10 converged them, and any other method is a single point on those. RPBE has no dispersion term, so can put a state that dispersion binds, as it does a large adsorbed molecule, far too high. This sort of step hasn't been checked against measurements on surfaces. With two or more ligands on the atom, one search alone can miss a far lower form. "], "members": [{"member": "CH₃CN", "note": "[surface] + CH₃CN → [Al with 1 CH₃CN]. With 1 CH₃CN, the Al atom has moved 2.1 Å from its site, and is already partly removed. In r²SCAN+rVV10 the last CH₃CN's uptake costs energy. Only forms that hold it on this Al atom were counted, so that state may be a forced one, whose energy includes the cost of opening the site, or a lower form was missed. The bonds that tie the atom to the surface fall from 6 to 2. By a learned potential, the surface with 1 CH₃CN on its Al atom is metastable by about 1.3 eV. Its own record lists a doubt.", "r²SCAN+rVV10": 1.13, "HSE06-D3(BJ)": 1.1, "rev-vdW-DF2": 0.87, "RPBE": 0.88, "ωB97M-V": 1.08}, {"member": "CO", "note": "One of its states wasn't found as a sound minimum, though it may have one."}, {"member": "DME", "note": "[surface] + DME → [Al with 1 DME]. With 1 DME, the Al atom has moved 1.6 Å from its site, and is already partly removed. DME is 1,2-dimethoxyethane. By a learned potential, the surface with 1 DME on its Al atom is metastable by about 0.7 eV. Its own record lists a doubt.", "r²SCAN+rVV10": 0.16, "HSE06-D3(BJ)": 0.36, "rev-vdW-DF2": 0.2, "RPBE": 1.2, "ωB97M-V": 0.01}, {"member": "NH₃", "note": "One of its states wasn't found as a sound minimum, though it may have one."}, {"member": "NMe₃", "note": "One of its states wasn't found as a sound minimum, though it may have one."}, {"member": "N₂H₄", "note": "One of its states wasn't found as a sound minimum, though it may have one."}, {"member": "PEt₃", "note": "One of its states wasn't found as a sound minimum, though it may have one."}, {"member": "PMe₃", "note": "One of its states wasn't found as a sound minimum, though it may have one."}, {"member": "THF", "note": "One of its states wasn't found as a sound minimum, though it may have one."}, {"member": "TMEDA", "note": "[surface] + TMEDA → [Al with 1 TMEDA]. With 1 TMEDA, the Al atom has moved 1.8 Å from its site, and is already partly removed. TMEDA is tetramethylethylenediamine. By a learned potential, the surface with 1 TMEDA on its Al atom is metastable by about 0.3 eV. Its own record lists a doubt.", "r²SCAN+rVV10": -0.46, "HSE06-D3(BJ)": -0.35, "rev-vdW-DF2": -0.45, "RPBE": 0.73, "ωB97M-V": -0.62}, {"member": "en", "note": "[surface] + en → [Al with 1 en]. With 1 en, the Al atom has moved 1.6 Å from its site, and is already partly removed. en is ethylenediamine. Its own record lists a doubt.", "r²SCAN+rVV10": -0.61, "HSE06-D3(BJ)": -0.52, "rev-vdW-DF2": -0.64, "RPBE": 0.02, "ωB97M-V": -0.68}, {"member": "py", "note": "One of its states wasn't found as a sound minimum, though it may have one."}], "agreement": {"margin": 0.03, "all methods but RPBE": {"on_each_member's_sign": {"agree": 3, "disagree": 0, "too_close_to_tell": 1}, "on_each_pair's_order": {"agree": 6, "disagree": 0}}, "all methods": {"on_each_member's_sign": {"agree": 1, "disagree": 1, "too_close_to_tell": 2}, "on_each_pair's_order": {"agree": 5, "disagree": 1}}, "HSE06-D3(BJ) against r²SCAN+rVV10": {"on_each_member's_sign": {"agree": 4, "disagree": 0}, "on_each_pair's_order": {"agree": 6, "disagree": 0}, "mean_difference": 0.0925, "mean_absolute_difference_as_percent_of_the_mean_size": 18.2, "mean_absolute_difference_in_changes_between_members_as_percent_of_their_mean_size": 12.2}, "rev-vdW-DF2 against r²SCAN+rVV10": {"on_each_member's_sign": {"agree": 4, "disagree": 0}, "on_each_pair's_order": {"agree": 6, "disagree": 0}, "mean_difference": -0.06, "mean_absolute_difference_as_percent_of_the_mean_size": 14.4, "mean_absolute_difference_in_changes_between_members_as_percent_of_their_mean_size": 16.1}, "ωB97M-V against r²SCAN+rVV10": {"on_each_member's_sign": {"agree": 3, "disagree": 0, "too_close_to_tell": 1}, "on_each_pair's_order": {"agree": 6, "disagree": 0}, "mean_difference": -0.107, "mean_absolute_difference_as_percent_of_the_mean_size": 18.2, "mean_absolute_difference_in_changes_between_members_as_percent_of_their_mean_size": 7.0}, "RPBE against r²SCAN+rVV10": {"on_each_member's_sign": {"agree": 2, "disagree": 1, "too_close_to_tell": 1}, "on_each_pair's_order": {"agree": 5, "disagree": 1}, "mean_difference": 0.653, "mean_absolute_difference_as_percent_of_the_mean_size": 131.8, "mean_absolute_difference_in_changes_between_members_as_percent_of_their_mean_size": 81.0}}}, {"quantity": "the energy for the atom to leave with its ligands, in eV", "methods_and_checks": ["A model of a step in thermal atomic layer etching. Materials and reagents are varied systematically, so this pair needn't be a known or workable etch. Each value is the energy of its equation's right side less the left, so a large positive one is a very unfavourable step. What isn't in square brackets is a gas. Each gas is the one written molecule, though some would condense or form dimers, as those of Al and Ga do strongly. Plane-wave PAW DFT, with no zero-point terms. Learned potentials proposed the structures, r²SCAN+rVV10 converged them, and any other method is a single point on those. RPBE has no dispersion term, so can put a state that dispersion binds, as it does a large adsorbed molecule, far too high. This sort of step hasn't been checked against measurements on surfaces. With two or more ligands on the atom, one search alone can miss a far lower form. "], "members": [{"member": "CH₃CN", "note": "[Al with 1 CH₃CN] → [vacancy] + AlF₃(CH₃CN). With 1 CH₃CN, the Al atom has moved 2.1 Å from its site, and is already partly removed. In r²SCAN+rVV10 the last CH₃CN's uptake costs energy. Only forms that hold it on this Al atom were counted, so that state may be a forced one, whose energy includes the cost of opening the site, or a lower form was missed. The bonds that tie the atom to the surface fall from 6 to 2. By a learned potential, the surface with 1 CH₃CN on its Al atom is metastable by about 1.3 eV. Its own record lists a doubt.", "r²SCAN+rVV10": 2.23, "HSE06-D3(BJ)": 2.07, "rev-vdW-DF2": 1.79, "RPBE": 0.42, "ωB97M-V": 2.19}, {"member": "CO", "note": "One of its states wasn't found as a sound minimum, though it may have one."}, {"member": "DME", "note": "[Al with 1 DME] → [vacancy] + AlF₃(DME). With 1 DME, the Al atom has moved 1.6 Å from its site, and is already partly removed. By a learned potential, the surface with 1 DME on its Al atom is metastable by about 0.7 eV. Its own record lists a doubt.", "r²SCAN+rVV10": 2.92, "HSE06-D3(BJ)": 2.68, "rev-vdW-DF2": 2.33, "RPBE": 0.34, "ωB97M-V": 2.95}, {"member": "NH₃", "note": "One of its states wasn't found as a sound minimum, though it may have one."}, {"member": "NMe₃", "note": "One of its states wasn't found as a sound minimum, though it may have one."}, {"member": "N₂H₄", "note": "One of its states wasn't found as a sound minimum, though it may have one."}, {"member": "PEt₃", "note": "One of its states wasn't found as a sound minimum, though it may have one."}, {"member": "PMe₃", "note": "One of its states wasn't found as a sound minimum, though it may have one."}, {"member": "THF", "note": "One of its states wasn't found as a sound minimum, though it may have one."}, {"member": "TMEDA", "note": "[Al with 1 TMEDA] → [vacancy] + AlF₃(TMEDA). With 1 TMEDA, the Al atom has moved 1.8 Å from its site, and is already partly removed. By a learned potential, the surface with 1 TMEDA on its Al atom is metastable by about 0.3 eV. Its own record lists a doubt.", "r²SCAN+rVV10": 3.01, "HSE06-D3(BJ)": 2.84, "rev-vdW-DF2": 2.46, "RPBE": 0.4, "ωB97M-V": 3.05}, {"member": "en", "note": "[Al with 1 en] → [vacancy] + AlF₃(en). With 1 en, the Al atom has moved 1.6 Å from its site, and is already partly removed. Its own record lists a doubt.", "r²SCAN+rVV10": 3.28, "HSE06-D3(BJ)": 3.03, "rev-vdW-DF2": 2.69, "RPBE": 0.9, "ωB97M-V": 3.24}, {"member": "py", "note": "One of its states wasn't found as a sound minimum, though it may have one."}], "agreement": {"margin": 0.03, "all methods but RPBE": {"on_each_member's_sign": {"agree": 4, "disagree": 0}, "on_each_pair's_order": {"agree": 6, "disagree": 0}}, "all methods": {"on_each_member's_sign": {"agree": 4, "disagree": 0}, "on_each_pair's_order": {"agree": 4, "disagree": 1, "too_close_to_tell": 1}}, "HSE06-D3(BJ) against r²SCAN+rVV10": {"on_each_member's_sign": {"agree": 4, "disagree": 0}, "on_each_pair's_order": {"agree": 6, "disagree": 0}, "mean_difference": -0.205, "mean_absolute_difference_as_percent_of_the_mean_size": 7.2, "mean_absolute_difference_in_changes_between_members_as_percent_of_their_mean_size": 10.5}, "rev-vdW-DF2 against r²SCAN+rVV10": {"on_each_member's_sign": {"agree": 4, "disagree": 0}, "on_each_pair's_order": {"agree": 6, "disagree": 0}, "mean_difference": -0.542, "mean_absolute_difference_as_percent_of_the_mean_size": 19.0, "mean_absolute_difference_in_changes_between_members_as_percent_of_their_mean_size": 15.1}, "ωB97M-V against r²SCAN+rVV10": {"on_each_member's_sign": {"agree": 4, "disagree": 0}, "on_each_pair's_order": {"agree": 6, "disagree": 0}, "mean_difference": -0.0025, "mean_absolute_difference_as_percent_of_the_mean_size": 1.3, "mean_absolute_difference_in_changes_between_members_as_percent_of_their_mean_size": 9.6}, "RPBE against r²SCAN+rVV10": {"on_each_member's_sign": {"agree": 4, "disagree": 0}, "on_each_pair's_order": {"agree": 4, "disagree": 1, "too_close_to_tell": 1}, "mean_difference": -2.34, "mean_absolute_difference_as_percent_of_the_mean_size": 82.0, "mean_absolute_difference_in_changes_between_members_as_percent_of_their_mean_size": 80.2}}}, {"quantity": "the energy of the whole removal from this site, in eV", "methods_and_checks": ["A model of a step in thermal atomic layer etching. Materials and reagents are varied systematically, so this pair needn't be a known or workable etch. Each value is the energy of its equation's right side less the left, so a large positive one is a very unfavourable step. What isn't in square brackets is a gas. Each gas is the one written molecule, though some would condense or form dimers, as those of Al and Ga do strongly. Plane-wave PAW DFT, with no zero-point terms. Learned potentials proposed the structures, r²SCAN+rVV10 converged them, and any other method is a single point on those. RPBE has no dispersion term, so can put a state that dispersion binds, as it does a large adsorbed molecule, far too high. This sort of step hasn't been checked against measurements on surfaces. With two or more ligands on the atom, one search alone can miss a far lower form. "], "members": [{"member": "CH₃CN", "note": "[surface] + CH₃CN → [vacancy] + AlF₃(CH₃CN). Its own record lists a doubt.", "r²SCAN+rVV10": 3.36, "HSE06-D3(BJ)": 3.17, "rev-vdW-DF2": 2.66, "RPBE": 1.31, "ωB97M-V": 3.27}, {"member": "CO", "note": "[surface] + CO → [vacancy] + AlF₃(CO). Its own record lists a doubt.", "r²SCAN+rVV10": 4.11, "HSE06-D3(BJ)": 3.91, "rev-vdW-DF2": 3.37, "RPBE": 1.94, "ωB97M-V": 4.05}, {"member": "DME", "note": "[surface] + DME → [vacancy] + AlF₃(DME). Its own record lists a doubt.", "r²SCAN+rVV10": 3.09, "HSE06-D3(BJ)": 3.03, "rev-vdW-DF2": 2.52, "RPBE": 1.55, "ωB97M-V": 2.96}, {"member": "NH₃", "note": "[surface] + NH₃ → [vacancy] + AlF₃(NH₃). Its own record lists a doubt.", "r²SCAN+rVV10": 2.98, "HSE06-D3(BJ)": 2.79, "rev-vdW-DF2": 2.3, "RPBE": 0.95, "ωB97M-V": 2.87}, {"member": "NMe₃", "note": "[surface] + NMe₃ → [vacancy] + AlF₃(NMe₃). Its own record lists a doubt.", "r²SCAN+rVV10": 2.73, "HSE06-D3(BJ)": 2.6, "rev-vdW-DF2": 2.11, "RPBE": 0.94, "ωB97M-V": 2.61}, {"member": "N₂H₄", "note": "[surface] + N₂H₄ → [vacancy] + AlF₃(N₂H₄). Its own record lists a doubt.", "r²SCAN+rVV10": 2.93, "HSE06-D3(BJ)": 2.8, "rev-vdW-DF2": 2.29, "RPBE": 0.99, "ωB97M-V": 2.86}, {"member": "PEt₃", "note": "[surface] + PEt₃ → [vacancy] + AlF₃(PEt₃). Its own record lists a doubt.", "r²SCAN+rVV10": 3.06, "HSE06-D3(BJ)": 2.82, "rev-vdW-DF2": 2.4, "RPBE": 1.09, "ωB97M-V": 3.02}, {"member": "PMe₃", "note": "[surface] + PMe₃ → [vacancy] + AlF₃(PMe₃). Its own record lists a doubt.", "r²SCAN+rVV10": 3.18, "HSE06-D3(BJ)": 2.93, "rev-vdW-DF2": 2.5, "RPBE": 1.14, "ωB97M-V": 3.14}, {"member": "THF", "note": "[surface] + THF → [vacancy] + AlF₃(THF). Its own record lists a doubt.", "r²SCAN+rVV10": 3.05, "HSE06-D3(BJ)": 2.92, "rev-vdW-DF2": 2.41, "RPBE": 1.2, "ωB97M-V": 2.92}, {"member": "TMEDA", "note": "[surface] + TMEDA → [vacancy] + AlF₃(TMEDA). Its own record lists a doubt.", "r²SCAN+rVV10": 2.55, "HSE06-D3(BJ)": 2.49, "rev-vdW-DF2": 2.01, "RPBE": 1.13, "ωB97M-V": 2.43}, {"member": "en", "note": "[surface] + en → [vacancy] + AlF₃(en). Its own record lists a doubt.", "r²SCAN+rVV10": 2.66, "HSE06-D3(BJ)": 2.51, "rev-vdW-DF2": 2.06, "RPBE": 0.91, "ωB97M-V": 2.57}, {"member": "py", "note": "[surface] + pyridine → [vacancy] + AlF₃(py). Its own record lists a doubt.", "r²SCAN+rVV10": 2.85, "HSE06-D3(BJ)": 2.67, "rev-vdW-DF2": 2.17, "RPBE": 0.91, "ωB97M-V": 2.74}], "agreement": {"margin": 0.03, "all methods but RPBE": {"on_each_member's_sign": {"agree": 12, "disagree": 0}, "on_each_pair's_order": {"agree": 58, "disagree": 3, "too_close_to_tell": 5}}, "all methods": {"on_each_member's_sign": {"agree": 12, "disagree": 0}, "on_each_pair's_order": {"agree": 47, "disagree": 12, "too_close_to_tell": 7}}, "HSE06-D3(BJ) against r²SCAN+rVV10": {"on_each_member's_sign": {"agree": 12, "disagree": 0}, "on_each_pair's_order": {"agree": 58, "disagree": 1, "too_close_to_tell": 7}, "mean_difference": -0.159, "mean_absolute_difference_as_percent_of_the_mean_size": 5.2, "mean_absolute_difference_in_changes_between_members_as_percent_of_their_mean_size": 16.7}, "rev-vdW-DF2 against r²SCAN+rVV10": {"on_each_member's_sign": {"agree": 12, "disagree": 0}, "on_each_pair's_order": {"agree": 62, "disagree": 0, "too_close_to_tell": 4}, "mean_difference": -0.646, "mean_absolute_difference_as_percent_of_the_mean_size": 21.2, "mean_absolute_difference_in_changes_between_members_as_percent_of_their_mean_size": 15.5}, "ωB97M-V against r²SCAN+rVV10": {"on_each_member's_sign": {"agree": 12, "disagree": 0}, "on_each_pair's_order": {"agree": 63, "disagree": 0, "too_close_to_tell": 3}, "mean_difference": -0.0925, "mean_absolute_difference_as_percent_of_the_mean_size": 3.0, "mean_absolute_difference_in_changes_between_members_as_percent_of_their_mean_size": 9.0}, "RPBE against r²SCAN+rVV10": {"on_each_member's_sign": {"agree": 12, "disagree": 0}, "on_each_pair's_order": {"agree": 49, "disagree": 10, "too_close_to_tell": 7}, "mean_difference": -1.87, "mean_absolute_difference_as_percent_of_the_mean_size": 61.5, "mean_absolute_difference_in_changes_between_members_as_percent_of_their_mean_size": 58.1}}}]}